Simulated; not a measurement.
{"reaction": "Rh(EtCp) + H2O → RhH(EtCp)(OH)", "what": "Oxidative addition in the gas: the metal inserts into the O–H bond of H2O.", "abbreviations": {"EtCp": "ethylcyclopentadienyl, C7H9"}, "about": "One reaction of two uncharged molecules in the gas. The first is a precursor for atomic layer or chemical vapour deposition, a fragment of one or the product of its earlier exchanges, and the other a co-reactant, etchant, by-product or radical that it may meet. Such reactions run where doses overlap, and are only analogues of those on a surface. The reaction was listed by rule, so the same pair may react faster in another way, and its molecules may never have been made. Each is taken as a monomer, though some, such as BH3 and many of Al's, dimerise. Formulas show which atoms are joined, and no multiple bonds.", "method": {"program": "PySCF 2.15.1, in Gaussian basis sets with density fitting. Elements beyond Kr have scalar-relativistic core potentials, and lighter ones no relativity.", "search": "The learned potential OrbMol-v2 searched each molecule's shapes, conformers and spins. It sought the path from random guesses with the bonds half made, and by drawing the free molecules together, and followed each saddle down on both sides. Isomers of one complex are taken to interconvert freely.", "structures": "The lowest few forms of each molecule and the lowest path's saddles were relaxed in ωB97X-D3(BJ), in def2-TZVP with def2-SVP on C and H. So were that path's intermediates, and the reactants' complex and the deepest one where the potential binds them by over 34 kJ/mol, in one whole spin. That functional also gave the harmonic vibrations (by finite differences), the dipoles, the Mayer bond orders and the Hirshfeld charges, whose free atoms are spherical, spin-restricted Hartree–Fock ones.", "energies": "Single points on those structures in def2-TZVPD, with no counterpoise correction. ωB97M-V is the main method, and each molecule has the spin that is lowest in it. Open shells are unrestricted, and so is a singlet saddle, pair's complex or molecule with a partly filled d shell, where ωB97X-D3(BJ) finds that lower. Those states were tested for stability only in that functional, from which the others start. The d⁰ molecules of Cr, Ru and Os were tested too, unless a doubt says otherwise, but are taken as open shells only where all four functionals prefer that by 8 kJ/mol or more, since exact exchange favours it. Other singlet molecules are restricted and untested. r²SCAN has no exact exchange, and usually puts barriers too low. Spin–orbit coupling is left out, but for the levels of free O, OH and halogen atoms, which are from separate first-order PBE0 runs in our DFT code.", "CCSD(T)": "On restricted Hartree–Fock orbitals with a frozen core, in def2-TZVPP, plus MP2's change on going to def2-QZVPP. It isn't extrapolated to a complete basis. Transition metals' outer s and p shells, and the d shells of Ga to Br and In to I, are correlated in these valence bases with no counterpoise correction, which overbinds their saddles and complexes (by up to 26 kJ/mol, or 39%, in a few tests in MP2).", "thermal_terms": "Ideal gases at 1 bar, of rigid rotors with unscaled harmonic vibrations, each in one conformer. The entropy of modes under about 100 cm⁻¹ is damped by Grimme's formula. All the methods share these terms.", "rates": "Transition-state theory from the free reactants over each saddle, with Eckart's tunnelling. That is in series with their meeting, as hard spheres 5 Å across, and with the products' parting, by detailed balance with such a meeting (or for a single product, with its falling apart at kT/h). They're forward rates, in the limit of high pressure, with any complex in a steady state. An error of 10 kJ/mol changes one eightfold at 300 °C. The shared entropies' error can be tenfold too, and isn't in the spread."}, "known_errors": ["Against measurements on small molecules, ωB97M-V missed three of our five marks. Its reaction enthalpies are off by 7 kJ/mol on average (8%) in 27 cases with no transition metal, which passed, and by 20 (24%) in 14 with one, which missed. Its 16 rates of abstraction are off threefold on average, which passed. Its 12 other rates are off twentyfold, and their changes between like cases by 106%, which missed. The worst are its only two of transition metals: Ti(NMe2)4 with NH3 is ten million times too slow, for no known reason, and Fe(CO)4 with H2, which changes spin, 20,000 times too fast. Its 20 activation energies are off by 7 kJ/mol (42%), which missed. In that order CCSD(T), which lacks that Ti case, is off by 6%, 16%, elevenfold, eightfold and 21%. Four more cases have no calculated rate. Nearly all the rates are of silanes and germanes, and none is of Mo, W, Ru, Rh or Ir, nor of an exchange between centres, a silylation, an addition to an oxo or a transfer of O.", "In 47 random cases with a rate, most of them small, a separate search from other random starts gave one over ten times higher in 1 (2%), by 300,000 times, and over ten times lower in 2.", "DFT refines only the potential's lowest saddle for a stage, unless that fails. "], "molecules": {"Rh(EtCp)": {"spin": "triplet", "other_spins_over_it_kJ_mol": {"singlet, as one determinant that mixes spins (⟨S²⟩ is 1.00 in ωB97M-V), so the pure spin's gap can be twice this": {"ωB97M-V": 26.9, "PW6B95-D3(BJ)": 24.5, "PBE0-D3(BJ)": 25.5, "r²SCAN-D4": 23.7}}, "charges_e": ["Rh +0.23"], "dipole_D": 1.5, "symmetry_number": 1}, "H2O": {"spin": "singlet", "reacting_bonds": ["O–H 0.96 Å, order 1.00"], "dipole_D": 2.05, "symmetry_number": 2}, "RhH(EtCp)(OH)": {"spin": "singlet", "reacting_bonds": ["Rh–O 1.91 Å, order 0.89", "Rh–H 1.57 Å, order 0.92"], "charges_e": ["Rh +0.33"], "dipole_D": 3.63, "symmetry_number": 1}}, "the_parted_bond_in_the_product": "O–H 2.43 Å, order 0.03", "reaction_enthalpy_at_298_K_kJ_mol": {"ωB97M-V": -99.2, "PW6B95-D3(BJ)": -104.9, "PBE0-D3(BJ)": -111.2, "r²SCAN-D4": -165.0, "CCSD(T)": -138.5, "range": "65.8 kJ/mol, 53% of their mean size", "signs": "agree"}, "of_which_zero_point_kJ_mol": 5.8, "reaction_entropy_at_298_K_J_mol_K": -168.0, "ωB97M-V_reaction_free_energy_at_1_bar_kJ_mol": {"100 °C": -36.3, "200 °C": -19.2, "300 °C": -2.2, "400 °C": 14.7}, "paths": [{"whole_spin": "singlet", "tries": 208, "path": "The lowest found. A lower one may exist.", "stages": [{"saddle_between": "the reactants' complex and the product, by descents on the potential, whose saddle is like this one", "imaginary_mode_cm-1": "1204i", "enthalpy_over_the_free_reactants_at_298_K_kJ_mol": {"ωB97M-V": 32.4, "PW6B95-D3(BJ)": 27.4, "PBE0-D3(BJ)": 20.7, "r²SCAN-D4": -18.7, "CCSD(T)": 1.0, "range": "51.1 kJ/mol, 255% of their mean size", "signs": "differ"}, "of_which_zero_point_kJ_mol": -2.1, "entropy_at_298_K_J_mol_K": -162.4, "parting": ["O–H 1.34 Å, order 0.39"], "forming": ["Rh–O 2.07 Å, order 0.48", "Rh–H 1.61 Å, order 0.59"], "charge_on_the_first_reactants_atoms_e": 0.17, "structure_Å": "Rh 0.00 0.00 0.00; C -3.99 -0.21 -1.38; H -4.57 -0.82 -0.67; H -4.69 0.17 -2.14; H -3.26 -0.87 -1.88; C -3.28 0.94 -0.68; H -2.76 1.57 -1.42; H -4.02 1.60 -0.19; C -2.28 0.51 0.36; C -2.11 -0.74 0.93; H -2.66 -1.65 0.68; C -0.96 -0.67 1.83; H -0.58 -1.51 2.42; C -0.55 0.68 1.97; H 0.19 1.08 2.66; C -1.24 1.39 0.93; H -1.18 2.46 0.74; O 0.80 0.61 -1.81; H 1.25 0.83 -0.57; H 0.43 1.45 -2.09"}]}, {"whole_spin": "triplet", "tries": 208, "path": "The lowest found. A lower one may exist.", "stages": [{"saddle_between": "the reactants' complex and the product, by descents on the potential, whose saddle is like this one", "imaginary_mode_cm-1": "1093i", "enthalpy_over_the_free_reactants_at_298_K_kJ_mol": {"ωB97M-V": 52.7, "PW6B95-D3(BJ)": 45.2, "PBE0-D3(BJ)": 34.4, "r²SCAN-D4": -10.2, "range": "62.9 kJ/mol, 177% of their mean size", "signs": "differ"}, "of_which_zero_point_kJ_mol": -4.8, "entropy_at_298_K_J_mol_K": -145.9, "parting": ["O–H 1.48 Å, order 0.33"], "forming": ["Rh–O 2.04 Å, order 0.59", "Rh–H 1.58 Å, order 0.63"], "charge_on_the_first_reactants_atoms_e": 0.15, "spin_on_them": 1.76, "structure_Å": "Rh 0.00 0.00 0.00; C -3.56 0.25 -0.79; H -3.86 -0.63 -0.19; H -4.45 0.59 -1.34; H -2.80 -0.09 -1.51; C -3.00 1.37 0.09; H -2.74 2.24 -0.53; H -3.78 1.71 0.80; C -1.78 0.97 0.88; C -1.57 -0.25 1.60; H -2.25 -1.10 1.62; C -0.33 -0.15 2.29; H 0.12 -0.93 2.91; C 0.23 1.14 2.05; H 1.18 1.51 2.43; C -0.65 1.83 1.18; H -0.53 2.84 0.80; O 1.26 -0.19 -1.59; H 0.20 0.81 -1.34; H 2.00 0.44 -1.58"}], "lowest_complexes_found": [{"what": "the reactants' complex", "enthalpy_over_the_free_reactants_at_298_K_kJ_mol": {"ωB97M-V": -54.8, "PW6B95-D3(BJ)": -51.5, "PBE0-D3(BJ)": -55.2, "r²SCAN-D4": -69.3, "range": "17.8 kJ/mol, 31% of their mean size", "signs": "agree"}, "entropy_at_298_K_J_mol_K": -120.7, "parting": ["O–H 0.97 Å, order 0.97"], "forming": ["Rh–O 2.28 Å, order 0.23", "Rh–H 2.70 Å, order 0.00"], "charge_on_the_first_reactants_atoms_e": -0.17, "spin_on_them": 1.96}]}], "rates": {"whole_spin": "singlet", "°C": [100, 200, 300, 400], "log10_rate_constant_cm3_per_molecule_and_s": {"ωB97M-V": [-19.0, -18.0, -17.4, -16.8], "PW6B95-D3(BJ)": [-18.3, -17.5, -16.9, -16.4], "PBE0-D3(BJ)": [-17.4, -16.8, -16.3, -15.9], "r²SCAN-D4": [-12.3, -12.7, -12.9, -13.0], "CCSD(T)": [-14.8, -14.7, -14.6, -14.5], "range": [6.7, 5.3, 4.5, 3.8]}, "ωB97M-V_log10_chance_per_collision": [-9.7, -8.8, -8.2, -7.7], "ωB97M-V_limited_at_300_°C_by": "a saddle", "ωB97M-V_tunnelling_factor_at_the_highest_saddle": [2.7, 1.8, 1.5, 1.3]}, "doubts": ["A single product has to lose its energy in collisions, so at a reactor's low pressure the rate can be far lower, or the product may fall apart in another way.", "Some of these results are doubtful; see the notes after them."], "notes_on_the_results": {"doubts": ["The rate is the singlet path's, which the reactants in their lowest spins can reach only by a change of spin. That crossing wasn't calculated, and can make it far slower.", "The triplet path, which the reactants enter with no crossing, gives a log10 rate constant of -18.4 at 300 °C in ωB97M-V, which is what would remain if they never crossed on the way in."]}, "run_times": ["search over shapes, conformers and spins, with the learned potential OrbMol-v2, 3 runs (3 to 20 atoms): 13 to 164 s each on 4 vCPUs (AMD EPYC, Intel Xeon).", "ωB97X-D3(BJ) relaxations and vibrations, and single points in four functionals, in PySCF, 2 runs (17 to 20 atoms): 2,489 to 2,721 s each on 16 vCPUs (AMD EPYC).", "ωB97X-D3(BJ) relaxations and vibrations, and single points in four functionals, in PySCF (3 atoms): 18 s on 4 vCPUs (AMD EPYC).", "search for a reaction's path, with the learned potential OrbMol-v2, 4 runs (20 atoms): 532 to 676 s each on 16 vCPUs (AMD EPYC).", "ωB97X-D3(BJ) saddle search and vibrations, and single points in four functionals, in PySCF, 2 runs (20 atoms): 1,754 to 2,889 s each on 8 vCPUs (AMD EPYC, Intel Xeon).", "CCSD(T) in a triple-zeta basis, and MP2 in that and a quadruple-zeta one, in PySCF, 3 runs (17 to 20 atoms): 5,818 to 18,105 s each on 32 vCPUs (AMD EPYC).", "ωB97X-D3(BJ) relaxation of a complex, its vibrations, and single points in four functionals, in PySCF (20 atoms): 2,421 s on 8 vCPUs (Intel Xeon).", "CCSD(T) in a triple-zeta basis, and MP2 in that and a quadruple-zeta one, in PySCF (3 atoms): 5 s on 4 vCPUs (AMD EPYC)."]}